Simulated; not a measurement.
{"material": "Pnma NiGe(101) on Fm-3m CaF₂(111)", "family": "metals on semiconductors and insulators", "design": {"substrate": "CaF2", "film": "NiGe", "fit": 1}, "method": "One abrupt interface between two stoichiometric slabs in vacuum, at 0 K, with the film strained to the substrate. Indices are on the axes of each space group's standard setting. Each crystal was relaxed beforehand in r²SCAN+rVV10 in VASP. The learned potential PET-MAD ranked its faces and endings, and with D3 chose the arrangement, and but for magnetic metals and some other magnets set the film's thinning and inner displacements and each slab's far face, which DFT holds as they are. r²SCAN+rVV10 in our DFT code (PAW, 480 eV, dipole correction) relaxed up to 6 Å on each side of the interface, and the same atoms of each slab alone, for up to three pairs of endings. The values are those of the pair with the highest work of separation less the cost of its two cuts, which is the potential's less what the bare slabs gain in DFT. Band edges are those of the unstrained bulk crystals in HSE06, plus any spin–orbit shift from r²SCAN in VASP, lined up by the atoms' potentials in each slab's middle, and followed to the interface along any field there.", "check_against_measurements": {"summary": "The barriers were compared with published measurements on 249 pairs, whatever face was measured and with a pair's two barriers related by its measured gap, and were 0.45 eV off for electrons and 0.53 for holes (root mean square), with the largest misses on wide gaps. Their differences between two substrates under one metal beat predicting none, though for electrons only narrowly without the gaps of over 5 eV, but those between two metals on one substrate didn't: they were 0.44 eV off against 0.38, though 70% of those measured at 0.2 eV or more had the right sign. The works were compared with those of 62 pairs, mostly from liquid drops on ceramics or glass and then raised by 28% (the median by which the solid metals' calculated surface energies exceed their liquids' measured surface tensions), and were 0.76 J/m² too high on average, most of all on nitrides, SiC and diamond, and their differences were worse than predicting none (1.04 against 0.54 J/m²). The dipole is unchecked. Where two metals' barriers were calculated to differ by 0.65 eV or more, the measured difference was typically a third of that, so a ranking of metals is the calculation's, and may not hold in real contacts. The 25 electron barriers that were calculated at 0.6 eV or less, with 1.5 eV or more for holes, were 0.5 eV too low on average. About a fifth of the library was added after this comparison: most of its magnets, ordered alloys and semimetals, every crystal of over 24 atoms, and those with Pr, Nd or a noble gas. Eleven electron barriers with those metals, seven of them Cr's, were then 0.77 eV off, or 0.43 without Cr on BN, which was 2.2 eV too low. Three more were stopped unfinished.", "properties": {"electron barrier": {"bar": "missed, with an error in a change of substrate of 0.63 eV, against a bar of 0.40 and 1.31 for predicting no change", "least_change_taken_as_resolved": "0.65 eV"}, "hole barrier": {"bar": "missed, with an error in a change of substrate of 0.80 eV, against a bar of 0.40 and 1.71 for predicting no change", "least_change_taken_as_resolved": "0.8 eV"}}, "failed": {"a barrier's change between two metals on one substrate": "an error of 0.44 eV, against a bar of 0.40 and 0.38 for predicting no change", "work of separation": "an error in a change of 1.04 J/m², against a bar of 0.45 and 0.54 for predicting no change"}}, "known_limit": "Against measurements of liquid metals on crystals with a gap, this method's works of separation did worse than predicting no change. They are those of ideal, clean faces, and can be many times the measured ones, above all on diamond, SiC and nitrides. Our DFT code often warns that a k-mesh, which is shifted off Γ, lacks the crystal's symmetry. For 107 bulk crystals with that warning, the HSE06 gaps were within 0.1 eV of VASP's. Its effect on the slabs is untested.", "warnings": ["Nothing tests how far the two crystals would react in time, or whether this interface could be grown. Other faces, endings or oxygen contents can give very different values."], "substrate": {"formula": "CaF2", "space_group": "Fm-3m", "lattice_lengths_A": [5.427, 5.427, 5.427], "face": "(111)", "cells_in_the_ending": 1, "outer_planes_before_relaxing": "F, Ca at 0.8 Å, F at 1.6 Å", "on_the_relaxed_bare_face": "each element's outermost atom lies at a depth of 0.0 Å for F and 0.8 Å for Ca", "hse06_gap_eV": 9.49, "r2scan_rvv10_gap_without_spin_orbit_coupling_eV": 7.94, "spin_orbit_coupling_included": false, "bare_ionisation_energy_eV": 9.65, "bare_electron_affinity_eV": 0.16}, "film": {"formula": "NiGe", "space_group": "Pnma", "lattice_lengths_A": [5.315, 3.426, 5.777], "face": "(101)", "cells_in_the_ending": 1, "outer_planes_before_relaxing": "Ge, Ni₂Ge at 0.8 Å, Ni₂Ge at 2.3 Å", "on_the_relaxed_bare_face": "each element's outermost atom lies at a depth of 0.0 Å for Ge and 0.8 Å for Ni", "note": "The lattice lengths are the unstrained crystal's, and the bare levels the strained film's.", "bare_work_function_eV": 4.91}, "fit": "2 cells of NiGe(101) on 4 of CaF₂(111), with [010] along [1-21], in 51.0 Å² and 120 atoms; the film is strained by −2.2% and −3.0% in the plane and +2.1% along its normal", "values": {"electron_barrier_eV": 4.02, "hole_barrier_eV": 5.47, "work_of_separation_J_per_m2": 0.33, "shortest_distance_across_A": 2.25, "interface_dipole_eV": 0.73}, "standard_errors": {}, "definitions": {"electron_barrier_eV": "The substrate's conduction edge less the Fermi level.", "hole_barrier_eV": "The Fermi level less the substrate's valence edge.", "work_of_separation_J_per_m2": "The energy to part the interface into two relaxed slabs, with the film still strained.", "shortest_distance_across_A": "The shortest distance between an atom of the substrate and one of the film.", "interface_dipole_eV": "How far joining raises the film's levels against the substrate's, from where a common vacuum level puts them."}, "search": ["the learned potential PET-MAD, with D3's dispersion, relaxed 32 placings of 2 pairs of endings, and has a work of separation of 0.49 J/m² for this one", "CaF₂ ends, before relaxing and in one cell of its face, in F, Ca at 0.8 Å, F at 1.6 Å", "NiGe ends, before relaxing and in one cell of its face, in Ge, Ni₂Ge at 0.8 Å, Ni₂Ge at 2.3 Å"], "other_endings": ["in the same DFT with NiGe ending in Ni₂Ge, Ge at 0.8 Å, Ge at 1.6 Å, Ni₂Ge at 2.4 Å, which ranks 0.12 J/m² behind: electron barrier 3.54 eV, hole barrier 5.95 eV, dipole +1.03 eV and work of separation 0.42 J/m², with a bare work function of 4.74 eV for NiGe and Ni–F nearest across (its joined cell's furthest atom, of F, moved 0.35 Å)"], "bonding": "shortest distance across 2.25 Å (Ge–F, the film's atom first); contacts within 1.17 times their covalent radii and 0.7 Å of both atoms' shortest: Ge–Ca 2.0 per nm² at 3.39 Å", "structure": {"cell_A": [[0.0, 6.647, 0.0], [-7.675, 0.0, 0.0], [0.0, 0.0, 44.8]], "symbols": "F Ca F F Ca F F Ca F F Ca F F Ca F F Ca F F Ca F F Ca F F Ca F F Ca F F Ca F F Ca F F Ca F F Ca F F Ca F F Ca F F Ca F F Ca F F Ca F F Ca F F Ca F F Ca F F Ca F F Ca F Ge Ge Ni Ni Ni Ni Ge Ge Ge Ge Ni Ni Ni Ni Ge Ge Ge Ge Ni Ni Ni Ni Ge Ge Ge Ge Ni Ni Ni Ni Ge Ge Ge Ge Ni Ni Ni Ni Ge Ge Ge Ge Ni Ni Ni Ni Ge Ge", "substrate_atoms": 72, "positions_from_the_learned_potential_A": [[-3.83, 0.0, 7.11], [-1.92, 1.11, 7.92], [-3.83, 2.22, 8.71], [-1.92, 1.11, 10.25], [-3.84, 2.21, 11.03], [-3.84, 6.64, 11.82], [-3.84, 2.22, 13.39], [-3.84, 0.0, 14.18], [-1.92, 1.11, 14.96], [-3.84, 0.0, 16.53], [-1.92, 1.11, 17.31], [-3.84, 2.22, 18.09], [-1.92, 1.1, 19.69], [-3.84, 2.21, 20.42], [-3.84, 6.64, 21.29], [-3.83, 2.24, 22.79], [-3.84, 6.64, 23.58], [-1.97, 1.12, 24.38], [-5.75, 3.33, 7.11], [-3.84, 4.43, 7.92], [-5.75, 5.54, 8.71], [-3.84, 4.43, 10.25], [-5.76, 5.54, 11.03], [-5.76, 3.32, 11.82], [-5.76, 5.54, 13.39], [-5.76, 3.32, 14.18], [-3.84, 4.43, 14.96], [-5.76, 3.32, 16.53], [-3.84, 4.43, 17.31], [-5.76, 5.54, 18.09], [-3.84, 4.44, 19.69], [-5.76, 5.54, 20.43], [-5.76, 3.31, 21.24], [-5.78, 5.5, 22.82], [-5.72, 3.3, 23.54], [-3.86, 4.42, 24.47], [-7.67, 0.0, 7.11], [-5.75, 1.11, 7.92], [-7.67, 2.22, 8.71], [-5.76, 1.11, 10.25], [-0.0, 2.21, 11.03], [-7.67, 6.64, 11.82], [-7.67, 2.22, 13.39], [0.0, 0.0, 14.18], [-5.76, 1.11, 14.96], [0.0, 0.0, 16.53], [-5.76, 1.11, 17.31], [-7.67, 2.22, 18.09], [-5.76, 1.1, 19.69], [-0.01, 2.23, 20.42], [-0.01, 0.02, 21.27], [-0.02, 2.28, 22.83], [-0.01, 0.06, 23.55], [-5.73, 1.11, 24.26], [-1.91, 3.33, 7.11], [-7.67, 4.43, 7.92], [-1.91, 5.54, 8.71], [-7.67, 4.43, 10.25], [-1.92, 5.54, 11.03], [-1.92, 3.32, 11.82], [-1.92, 5.54, 13.39], [-1.92, 3.32, 14.18], [-7.67, 4.43, 14.96], [-1.92, 3.32, 16.53], [-7.67, 4.43, 17.31], [-1.92, 5.54, 18.09], [-0.0, 4.44, 19.69], [-1.92, 5.54, 20.43], [-1.92, 3.33, 21.26], [-1.9, 5.5, 22.85], [-1.96, 3.3, 23.57], [-7.65, 4.43, 24.5], [-6.36, 2.75, 37.69], [-1.94, 2.75, 37.14], [-0.28, 4.41, 36.89], [-4.21, 2.75, 36.75], [-2.57, 4.41, 35.44], [-6.5, 2.75, 35.32], [-4.86, 4.41, 35.25], [-0.34, 4.41, 34.57], [-2.38, 2.75, 33.75], [-5.52, 2.75, 33.07], [-3.88, 4.41, 32.93], [-0.12, 2.75, 32.88], [-6.11, 4.41, 31.44], [-2.35, 2.74, 31.4], [-0.72, 4.41, 31.26], [-3.84, 4.41, 30.55], [-5.88, 2.76, 29.73], [-1.39, 2.72, 29.08], [-7.44, 4.41, 29.06], [-3.67, 2.73, 28.85], [-1.98, 4.4, 27.58], [-5.92, 2.93, 27.4], [-4.17, 4.4, 27.06], [-7.6, 4.38, 26.61], [-6.36, 6.07, 37.69], [-1.94, 6.07, 37.14], [-0.28, 1.09, 36.89], [-4.21, 6.07, 36.75], [-2.57, 1.09, 35.44], [-6.5, 6.07, 35.32], [-4.86, 1.09, 35.25], [-0.34, 1.09, 34.57], [-2.38, 6.07, 33.75], [-5.52, 6.07, 33.07], [-3.88, 1.09, 32.93], [-0.12, 6.07, 32.88], [-6.11, 1.09, 31.41], [-2.35, 6.08, 31.39], [-0.71, 1.08, 31.25], [-3.86, 1.08, 30.57], [-5.88, 6.06, 29.73], [-1.39, 6.1, 29.06], [-7.39, 1.09, 29.0], [-3.66, 6.09, 28.85], [-2.01, 1.1, 27.51], [-5.93, 5.88, 27.41], [-4.39, 1.08, 27.2], [-7.36, 1.09, 26.69]], "relaxed_positions_A": [[-3.83, 0.0, 7.11], [-1.92, 1.11, 7.92], [-3.83, 2.22, 8.71], [-1.92, 1.11, 10.25], [-3.84, 2.21, 11.03], [-3.84, 6.64, 11.82], [-3.84, 2.22, 13.39], [-3.84, 0.0, 14.18], [-1.92, 1.11, 14.96], [-3.84, 0.0, 16.53], [-1.92, 1.11, 17.31], [-3.84, 2.22, 18.09], [-1.92, 1.1, 19.66], [-3.84, 2.21, 20.43], [-3.83, 6.63, 21.23], [-3.83, 2.23, 22.75], [-3.84, 6.62, 23.55], [-1.96, 1.09, 24.28], [-5.75, 3.33, 7.11], [-3.84, 4.43, 7.92], [-5.75, 5.54, 8.71], [-3.84, 4.43, 10.25], [-5.76, 5.54, 11.03], [-5.76, 3.32, 11.82], [-5.76, 5.54, 13.39], [-5.76, 3.32, 14.18], [-3.84, 4.43, 14.96], [-5.76, 3.32, 16.53], [-3.84, 4.43, 17.31], [-5.76, 5.54, 18.09], [-3.84, 4.43, 19.66], [-5.76, 5.53, 20.44], [-5.76, 3.31, 21.21], [-5.78, 5.49, 22.76], [-5.73, 3.29, 23.55], [-3.85, 4.42, 24.33], [-7.67, 0.0, 7.11], [-5.75, 1.11, 7.92], [-7.67, 2.22, 8.71], [-5.76, 1.11, 10.25], [-0.0, 2.21, 11.03], [-7.67, 6.64, 11.82], [-7.67, 2.22, 13.39], [0.0, 0.0, 14.18], [-5.76, 1.11, 14.96], [0.0, 0.0, 16.53], [-5.76, 1.11, 17.31], [-7.67, 2.22, 18.09], [-5.76, 1.1, 19.66], [-0.0, 2.22, 20.44], [-0.01, 0.01, 21.23], [-0.02, 2.25, 22.78], [-0.01, 0.03, 23.54], [-5.74, 1.09, 24.2], [-1.91, 3.33, 7.11], [-7.67, 4.43, 7.92], [-1.91, 5.54, 8.71], [-7.67, 4.43, 10.25], [-1.92, 5.54, 11.03], [-1.92, 3.32, 11.82], [-1.92, 5.54, 13.39], [-1.92, 3.32, 14.18], [-7.67, 4.43, 14.96], [-1.92, 3.32, 16.53], [-7.67, 4.43, 17.31], [-1.92, 5.54, 18.09], [-0.0, 4.43, 19.66], [-1.92, 5.53, 20.44], [-1.92, 3.32, 21.22], [-1.89, 5.5, 22.79], [-1.95, 3.3, 23.58], [-7.64, 4.43, 24.41], [-6.33, 2.77, 37.76], [-1.92, 2.77, 37.21], [-0.26, 4.43, 36.96], [-4.18, 2.77, 36.82], [-2.54, 4.43, 35.51], [-6.48, 2.77, 35.39], [-4.83, 4.43, 35.32], [-0.32, 4.43, 34.64], [-2.35, 2.77, 33.82], [-5.49, 2.77, 33.14], [-3.86, 4.43, 33.0], [-0.09, 2.77, 32.95], [-6.1, 4.43, 31.5], [-2.35, 2.78, 31.48], [-0.71, 4.43, 31.32], [-3.84, 4.43, 30.6], [-5.87, 2.79, 29.78], [-1.38, 2.75, 29.12], [-7.43, 4.43, 29.11], [-3.66, 2.72, 28.91], [-1.99, 4.42, 27.64], [-5.93, 2.96, 27.48], [-4.16, 4.43, 27.13], [-7.61, 4.4, 26.66], [-6.33, 6.09, 37.76], [-1.92, 6.09, 37.21], [-0.26, 1.11, 36.96], [-4.18, 6.09, 36.82], [-2.54, 1.11, 35.51], [-6.48, 6.09, 35.39], [-4.83, 1.11, 35.32], [-0.32, 1.11, 34.64], [-2.35, 6.09, 33.82], [-5.49, 6.09, 33.14], [-3.86, 1.11, 33.0], [-0.09, 6.09, 32.95], [-6.11, 1.11, 31.48], [-2.34, 6.08, 31.48], [-0.72, 1.11, 31.32], [-3.84, 1.11, 30.63], [-5.87, 6.08, 29.78], [-1.38, 6.12, 29.1], [-7.39, 1.11, 29.07], [-3.65, 6.14, 28.91], [-2.03, 1.12, 27.57], [-5.94, 5.9, 27.47], [-4.42, 1.11, 27.2], [-7.36, 1.13, 26.73]], "largest_force_eV_per_A": 0.032}, "run_times": ["structure search with the learned potential PET-MAD and D3 (120 atoms): 298 s on 16 vCPUs (AMD EPYC).", "r²SCAN+rVV10 potentials and edges of a bulk crystal in our DFT code (3 atoms): 9 s on 16 vCPUs (Intel Xeon).", "HSE06 band edges of a bulk crystal in our DFT code (3 atoms): 5 s on 16 vCPUs (Intel Xeon).", "r²SCAN+rVV10 relaxation of a slab in our DFT code, 5 runs (48 to 120 atoms): 49 to 356 s each on 16 vCPUs (AMD EPYC, Intel Xeon).", "r²SCAN+rVV10 single point of a slab in our DFT code, 5 runs (48 to 120 atoms): 59 to 372 s each on 16 vCPUs (AMD EPYC, Intel Xeon)."]}